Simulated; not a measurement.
{"formula": "Fr2HgF6", "space_group": "Fm-3m", "property": "band gap", "method": {"name": "HSE06, without phonons or spin–orbit coupling, but for the values that name the coupling", "program": "dft", "known_error": "We have no test on such magnets, and in our tests on 44 magnetic insulators of 3d metals HSE06 missed the measured gap by 0.7 eV on average."}, "notes": ["Whether the gap is direct is judged in the zone of the magnetic cell, which is twice as large as the crystal's primitive cell and folds its bands.", "That is with the moments along c, and is only an estimate, since a magnet's band edges may be other states in the two methods.", "The remaining notes are on the crystal's structure and ground state.", "Nearly all the compounds of Fr from which the hull is built are copies of like elements' compounds, so a missing competing phase is likelier than usual.", "r²SCAN can choose the wrong magnetic order, or give one to a crystal that really has none."], "values": {"band_gap_eV": 2.59, "gap_type": "indirect", "least_direct_gap_eV": 2.63, "band_gap_with_spin_orbit_eV": 2.54, "sizes_of_the_largest_moments_within_atomic_spheres_μB": {"Hg": 0.59, "F": 0.24}}, "structure": {"cell": {"a": 9.336}, "sites": [["Fr", "8c", 0.25, 0.25, 0.25], ["Hg", "4a", 0, 0, 0], ["F", "24e", 0.2226, 0, 0]], "relaxed_in": "r²SCAN", "starting_structure": "a guess, made by putting other elements into another crystal's structure, with its cell estimated from like compounds, by learned potentials and a fit to DFT's volumes"}, "ground_state": {"method": "r²SCAN", "program": "dft", "energy_above_hull_meV_per_atom": 0, "band_gap_eV": 1.24, "band_gap_with_spin_orbit_eV": 1.2, "magnetic_order": "antiferromagnetic"}, "notes_on_the_results": {"notes": ["The gap with spin–orbit coupling is HSE06's, less the 0.05 eV that the coupling takes from the gap in r²SCAN on this structure."]}, "run_times": {"this_property": ["HSE06 single point with band energies (18 atoms, 8 k-points, bands at 3 k-points, spin-polarised): 11 s on 32 vCPUs (AMD EPYC)."]}}